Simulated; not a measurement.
{"material": "P-62m TaN(10-11) on P4/nmm WO₃(001)", "family": "metals on semiconductors and insulators", "design": {"substrate": "WO3", "film": "TaN", "fit": 1}, "method": "One abrupt interface between two stoichiometric slabs in vacuum, at 0 K, with the film strained to the substrate. Indices are on the axes of each space group's standard setting. Each crystal was relaxed beforehand in r²SCAN+rVV10 in VASP. The learned potential PET-MAD ranked its faces and endings, and with D3 chose the arrangement, and but for magnetic metals and some other magnets set the film's thinning and inner displacements and each slab's far face, which DFT holds as they are. r²SCAN+rVV10 in our DFT code (PAW, 480 eV, dipole correction) relaxed up to 6 Å on each side of the interface, and the same atoms of each slab alone, for up to three pairs of endings. The values are those of the pair with the highest work of separation less the cost of its two cuts, which is the potential's less what the bare slabs gain in DFT. Band edges are those of the unstrained bulk crystals in HSE06, plus any spin–orbit shift from r²SCAN in VASP, lined up by the atoms' potentials in each slab's middle, and followed to the interface along any field there.", "check_against_measurements": {"summary": "The barriers were compared with published measurements on 249 pairs, whatever face was measured and with a pair's two barriers related by its measured gap, and were 0.45 eV off for electrons and 0.53 for holes (root mean square), with the largest misses on wide gaps. Their differences between two substrates under one metal beat predicting none, though for electrons only narrowly without the gaps of over 5 eV, but those between two metals on one substrate didn't: they were 0.44 eV off against 0.38, though 70% of those measured at 0.2 eV or more had the right sign. The works were compared with those of 62 pairs, mostly from liquid drops on ceramics or glass and then raised by 28% (the median by which the solid metals' calculated surface energies exceed their liquids' measured surface tensions), and were 0.76 J/m² too high on average, most of all on nitrides, SiC and diamond, and their differences were worse than predicting none (1.04 against 0.54 J/m²). The dipole is unchecked. Where two metals' barriers were calculated to differ by 0.65 eV or more, the measured difference was typically a third of that, so a ranking of metals is the calculation's, and may not hold in real contacts. The 25 electron barriers that were calculated at 0.6 eV or less, with 1.5 eV or more for holes, were 0.5 eV too low on average. About a fifth of the library was added after this comparison: most of its magnets, ordered alloys and semimetals, every crystal of over 24 atoms, and those with Pr, Nd or a noble gas. Eleven electron barriers with those metals, seven of them Cr's, were then 0.77 eV off, or 0.43 without Cr on BN, which was 2.2 eV too low. Three more were stopped unfinished.", "properties": {"electron barrier": {"bar": "missed, with an error in a change of substrate of 0.63 eV, against a bar of 0.40 and 1.31 for predicting no change", "least_change_taken_as_resolved": "0.65 eV"}, "hole barrier": {"bar": "missed, with an error in a change of substrate of 0.80 eV, against a bar of 0.40 and 1.71 for predicting no change", "least_change_taken_as_resolved": "0.8 eV"}}, "failed": {"a barrier's change between two metals on one substrate": "an error of 0.44 eV, against a bar of 0.40 and 0.38 for predicting no change", "work of separation": "an error in a change of 1.04 J/m², against a bar of 0.45 and 0.54 for predicting no change"}}, "known_limit": "Against measurements of liquid metals on crystals with a gap, this method's works of separation did worse than predicting no change. They are those of ideal, clean faces, and can be many times the measured ones, above all on diamond, SiC and nitrides.", "warnings": ["Nothing tests how far the two crystals would react in time, or whether this interface could be grown. Other faces, endings or oxygen contents can give very different values."], "caution": "Some of these results are doubtful; see the notes after them.", "substrate": {"formula": "WO3", "space_group": "P4/nmm", "lattice_lengths_A": [5.302, 5.302, 3.92], "face": "(001)", "cells_in_the_ending": 1, "outer_planes_before_relaxing": "O, WO₄ at 2.0 Å, W at 2.3 Å (the cut goes through a plane of O₂, and leaves it partly filled, with O)", "on_the_relaxed_bare_face": "each element's outermost atom lies at a depth of 0.0 Å for O and 1.7 Å for W", "hse06_gap_eV": 1.66, "r2scan_rvv10_gap_without_spin_orbit_coupling_eV": 0.94, "spin_orbit_coupling_included": true, "bare_ionisation_energy_eV": 8.54, "bare_electron_affinity_eV": 6.88}, "film": {"formula": "TaN", "space_group": "P-62m", "lattice_lengths_A": [5.193, 5.193, 2.905], "face": "(10-11)", "cells_in_the_ending": 1, "outer_planes_before_relaxing": "N, Ta at 0.6 Å, TaN at 1.0 Å, Ta at 1.4 Å", "on_the_relaxed_bare_face": "each element's outermost atom lies at a depth of 0.0 Å for N and 0.6 Å for Ta", "note": "The lattice lengths are the unstrained crystal's, and the bare levels the strained film's.", "bare_work_function_eV": 4.08}, "fit": "2 cells of TaN(10-11) on 2 of WO₃(001), with [1-210] along [100], in 56.2 Å² and 156 atoms; the film is strained by +2.1% and −1.0% in the plane and −0.1% along its normal", "values": {"electron_barrier_eV": -0.88, "hole_barrier_eV": 2.55, "work_of_separation_J_per_m2": 2.14, "shortest_distance_across_A": 2.03, "interface_dipole_eV": -1.92}, "standard_errors": {"electron_barrier_eV": 0.88, "hole_barrier_eV": 0.88, "interface_dipole_eV": 0.88}, "definitions": {"electron_barrier_eV": "The substrate's conduction edge less the Fermi level.", "hole_barrier_eV": "The Fermi level less the substrate's valence edge.", "work_of_separation_J_per_m2": "The energy to part the interface into two relaxed slabs, with the film still strained.", "shortest_distance_across_A": "The shortest distance between an atom of the substrate and one of the film.", "interface_dipole_eV": "How far joining raises the film's levels against the substrate's, from where a common vacuum level puts them.", "standard_errors": "Rough allowances for tied endings, a field in a slab, charge in r²SCAN's bands or a semimetal's gap on the k-mesh. They aren't statistical, and leave out the method's own error."}, "search": ["the learned potential PET-MAD, with D3's dispersion, relaxed 32 placings, and has a work of separation of 2.04 J/m² for this one", "WO₃ ends, before relaxing and in one cell of its face, in O, WO₄ at 2.0 Å, W at 2.3 Å (the cut goes through a plane of O₂, and leaves it partly filled, with O)", "TaN ends, before relaxing and in one cell of its face, in N, Ta at 0.6 Å, TaN at 1.0 Å, Ta at 1.4 Å"], "other_endings": [], "bonding": "shortest distance across 2.03 Å (Ta–O, the film's atom first); contacts within 1.17 times their covalent radii and 0.7 Å of both atoms' shortest: Ta–O 10.7 per nm² at 2.03–2.26 Å, N–W 1.8 per nm² at 2.47 Å", "structure": {"cell_A": [[5.302, 0.0, 0.0], [0.0, 10.605, 0.0], [0.0, 0.0, 50.4]], "symbols": "O W O O O O W O O W O O O O W O O W O O O O W O O W O O O O W O O W O O O O W O O W O O O O W O O W O O O O W O O W O O O O W O O W O O O O W O O W O O O O W O O W O O O O W O O W O O O O W O N Ta Ta N Ta N N Ta Ta N Ta N N Ta Ta N Ta N N Ta Ta N Ta N N Ta Ta N Ta N N Ta Ta N Ta N N Ta Ta N Ta N N Ta Ta N Ta N N Ta Ta N Ta N N Ta Ta N Ta N", "substrate_atoms": 96, "positions_from_the_learned_potential_A": [[5.3, 2.65, 7.46], [0.01, 2.65, 9.15], [3.95, 1.3, 9.42], [1.35, 1.3, 9.42], [1.35, 4.01, 9.41], [3.94, 4.0, 9.41], [2.66, 0.0, 9.84], [5.3, 2.66, 11.47], [2.65, 10.6, 11.56], [0.0, 2.65, 13.23], [3.98, 1.33, 13.48], [1.33, 1.33, 13.48], [1.33, 3.98, 13.48], [3.98, 3.98, 13.48], [2.65, 0.0, 13.74], [0.0, 2.65, 15.39], [2.65, 0.0, 15.49], [0.0, 2.65, 17.15], [3.98, 1.33, 17.4], [1.33, 1.33, 17.4], [1.33, 3.98, 17.4], [3.98, 3.98, 17.4], [2.65, 0.0, 17.66], [0.0, 2.65, 19.31], [2.65, 0.0, 19.41], [0.0, 2.65, 21.07], [3.98, 1.33, 21.32], [1.33, 1.33, 21.32], [1.33, 3.98, 21.32], [3.98, 3.98, 21.32], [2.65, 0.0, 21.58], [0.0, 2.65, 23.23], [2.65, 0.0, 23.33], [0.0, 2.65, 24.99], [3.98, 1.33, 25.24], [1.33, 1.33, 25.24], [1.33, 3.98, 25.24], [3.98, 3.98, 25.24], [2.64, 0.01, 25.32], [0.22, 2.6, 27.16], [2.47, 0.02, 27.25], [5.3, 2.62, 28.87], [3.9, 1.41, 28.84], [1.12, 1.25, 29.81], [1.43, 3.9, 29.15], [4.11, 3.97, 29.22], [2.68, 10.59, 29.06], [3.28, 0.34, 30.99], [5.3, 7.95, 7.46], [0.01, 7.96, 9.15], [3.95, 6.6, 9.42], [1.35, 6.6, 9.42], [1.35, 9.31, 9.41], [3.94, 9.3, 9.41], [2.66, 5.3, 9.84], [5.3, 7.96, 11.47], [2.65, 5.3, 11.56], [0.0, 7.95, 13.23], [3.98, 6.63, 13.48], [1.33, 6.63, 13.48], [1.33, 9.28, 13.48], [3.98, 9.28, 13.48], [2.65, 5.3, 13.74], [0.0, 7.95, 15.39], [2.65, 5.3, 15.49], [0.0, 7.95, 17.15], [3.98, 6.63, 17.4], [1.33, 6.63, 17.4], [1.33, 9.28, 17.4], [3.98, 9.28, 17.4], [2.65, 5.3, 17.66], [0.0, 7.95, 19.31], [2.65, 5.3, 19.41], [0.0, 7.95, 21.07], [3.98, 6.63, 21.32], [1.33, 6.63, 21.32], [1.33, 9.28, 21.32], [3.98, 9.28, 21.32], [2.65, 5.3, 21.58], [0.0, 7.95, 23.23], [2.65, 5.3, 23.33], [0.0, 7.95, 24.99], [3.98, 6.63, 25.24], [1.33, 6.63, 25.24], [1.33, 9.28, 25.24], [3.98, 9.28, 25.24], [2.66, 5.31, 25.3], [5.18, 7.88, 27.3], [2.79, 5.33, 27.23], [0.05, 7.94, 29.03], [4.09, 6.55, 29.77], [1.39, 6.65, 29.06], [1.29, 9.29, 29.3], [3.91, 9.27, 29.12], [2.66, 5.25, 29.04], [2.4, 5.43, 31.01], [5.02, 4.96, 42.94], [4.08, 6.6, 42.34], [1.34, 8.81, 42.06], [4.64, 8.63, 42.17], [1.39, 5.32, 41.71], [2.39, 7.27, 41.17], [5.07, 6.43, 40.57], [4.02, 8.24, 40.05], [4.0, 4.94, 39.66], [1.95, 4.98, 39.66], [1.38, 7.01, 39.26], [2.42, 8.82, 38.7], [5.07, 7.99, 38.16], [1.38, 4.51, 37.62], [4.01, 6.55, 37.22], [1.95, 6.55, 37.21], [1.37, 8.58, 36.81], [5.07, 5.1, 36.28], [5.04, 9.55, 35.72], [1.37, 6.08, 35.19], [3.99, 8.1, 34.77], [1.94, 8.12, 34.81], [4.06, 4.86, 34.37], [5.07, 6.67, 33.81], [2.4, 5.87, 33.37], [1.35, 7.77, 32.78], [3.94, 9.56, 32.29], [4.72, 4.44, 32.34], [3.94, 6.48, 31.9], [5.09, 8.13, 31.42], [2.37, 10.26, 42.94], [1.42, 1.29, 42.34], [3.99, 3.51, 42.06], [1.99, 3.33, 42.17], [4.04, 0.02, 41.71], [5.04, 1.97, 41.17], [2.42, 1.12, 40.57], [1.37, 2.94, 40.05], [1.35, 10.25, 39.66], [4.6, 10.28, 39.66], [4.03, 1.7, 39.26], [5.07, 3.52, 38.7], [2.42, 2.69, 38.16], [4.03, 9.82, 37.62], [1.36, 1.24, 37.22], [4.6, 1.24, 37.21], [4.03, 3.27, 36.81], [2.42, 10.41, 36.27], [2.43, 4.26, 35.73], [4.03, 0.77, 35.15], [1.38, 2.8, 34.8], [4.64, 2.81, 34.78], [1.34, 10.16, 34.39], [2.43, 1.34, 33.84], [5.04, 0.53, 33.16], [4.06, 2.49, 32.74], [1.4, 4.31, 32.36], [1.89, 9.67, 32.43], [1.42, 1.15, 31.92], [2.46, 2.83, 31.61]], "relaxed_positions_A": [[5.3, 2.65, 7.46], [0.01, 2.65, 9.15], [3.95, 1.3, 9.42], [1.35, 1.3, 9.42], [1.35, 4.01, 9.41], [3.94, 4.0, 9.41], [2.66, 0.0, 9.84], [5.3, 2.66, 11.47], [2.65, 10.6, 11.56], [0.0, 2.65, 13.23], [3.98, 1.33, 13.48], [1.33, 1.33, 13.48], [1.33, 3.98, 13.48], [3.98, 3.98, 13.48], [2.65, 0.0, 13.74], [0.0, 2.65, 15.39], [2.65, 0.0, 15.49], [0.0, 2.65, 17.15], [3.98, 1.33, 17.4], [1.33, 1.33, 17.4], [1.33, 3.98, 17.4], [3.98, 3.98, 17.4], [2.65, 0.0, 17.66], [0.0, 2.65, 19.31], [2.65, 0.0, 19.41], [0.0, 2.65, 21.07], [3.98, 1.33, 21.32], [1.33, 1.33, 21.32], [1.33, 3.98, 21.32], [3.98, 3.98, 21.32], [2.65, 0.0, 21.58], [0.0, 2.65, 23.23], [2.65, 0.0, 23.33], [0.0, 2.65, 24.99], [3.98, 1.33, 25.24], [1.33, 1.33, 25.24], [1.33, 3.98, 25.24], [3.98, 3.98, 25.24], [2.64, 0.0, 25.35], [0.19, 2.6, 27.15], [2.46, -0.01, 27.26], [5.3, 2.59, 28.87], [3.86, 1.43, 28.83], [1.12, 1.19, 29.72], [1.47, 3.81, 29.14], [4.15, 3.99, 29.21], [2.69, 10.57, 29.1], [3.27, 0.37, 30.98], [5.3, 7.95, 7.46], [0.01, 7.96, 9.15], [3.95, 6.6, 9.42], [1.35, 6.6, 9.42], [1.35, 9.31, 9.41], [3.94, 9.3, 9.41], [2.66, 5.3, 9.84], [5.3, 7.96, 11.47], [2.65, 5.3, 11.56], [0.0, 7.95, 13.23], [3.98, 6.63, 13.48], [1.33, 6.63, 13.48], [1.33, 9.28, 13.48], [3.98, 9.28, 13.48], [2.65, 5.3, 13.74], [0.0, 7.95, 15.39], [2.65, 5.3, 15.49], [0.0, 7.95, 17.15], [3.98, 6.63, 17.4], [1.33, 6.63, 17.4], [1.33, 9.28, 17.4], [3.98, 9.28, 17.4], [2.65, 5.3, 17.66], [0.0, 7.95, 19.31], [2.65, 5.3, 19.41], [0.0, 7.95, 21.07], [3.98, 6.63, 21.32], [1.33, 6.63, 21.32], [1.33, 9.28, 21.32], [3.98, 9.28, 21.32], [2.65, 5.3, 21.58], [0.0, 7.95, 23.23], [2.65, 5.3, 23.33], [0.0, 7.95, 24.99], [3.98, 6.63, 25.24], [1.33, 6.63, 25.24], [1.33, 9.28, 25.24], [3.98, 9.28, 25.24], [2.65, 5.31, 25.33], [5.23, 7.92, 27.28], [2.79, 5.33, 27.23], [0.06, 7.92, 29.02], [4.02, 6.6, 29.71], [1.32, 6.55, 29.05], [1.38, 9.19, 29.36], [4.0, 9.31, 29.1], [2.66, 5.21, 29.07], [2.44, 5.34, 30.99], [4.96, 4.96, 42.91], [4.02, 6.6, 42.31], [1.29, 8.81, 42.04], [4.59, 8.64, 42.14], [1.34, 5.32, 41.68], [2.33, 7.27, 41.14], [5.01, 6.43, 40.54], [3.97, 8.24, 40.02], [3.94, 4.95, 39.64], [1.9, 4.98, 39.63], [1.32, 7.01, 39.23], [2.37, 8.82, 38.68], [5.02, 7.99, 38.14], [1.32, 4.51, 37.59], [3.95, 6.55, 37.19], [1.9, 6.55, 37.19], [1.31, 8.58, 36.79], [5.01, 5.09, 36.25], [5.01, 9.57, 35.71], [1.31, 6.08, 35.16], [3.96, 8.1, 34.78], [1.89, 8.12, 34.79], [3.97, 4.86, 34.35], [5.01, 6.65, 33.81], [2.34, 5.86, 33.33], [1.28, 7.74, 32.76], [3.9, 9.59, 32.32], [4.63, 4.42, 32.39], [3.93, 6.45, 31.86], [5.0, 8.15, 31.46], [2.31, 10.26, 42.91], [1.37, 1.29, 42.31], [3.94, 3.51, 42.04], [1.94, 3.33, 42.14], [3.99, 0.02, 41.68], [4.99, 1.97, 41.14], [2.36, 1.12, 40.54], [1.32, 2.94, 40.02], [1.29, 10.25, 39.64], [4.55, 10.28, 39.63], [3.98, 1.7, 39.23], [5.02, 3.52, 38.68], [2.37, 2.69, 38.14], [3.98, 9.82, 37.59], [1.3, 1.24, 37.19], [4.55, 1.24, 37.19], [3.97, 3.27, 36.78], [2.37, 10.39, 36.24], [2.36, 4.27, 35.72], [3.97, 0.78, 35.12], [1.33, 2.79, 34.77], [4.56, 2.81, 34.75], [1.31, 10.15, 34.35], [2.39, 1.33, 33.79], [5.01, 0.54, 33.18], [4.03, 2.47, 32.66], [1.34, 4.29, 32.37], [1.86, 9.65, 32.41], [1.37, 1.2, 31.87], [2.42, 2.81, 31.56]], "largest_force_eV_per_A": 0.073}, "notes_on_the_results": {"warnings": ["Alone, the slab of WO₃ carries a field, by which its bare levels were moved 0.13 eV.", "WO₃'s bare levels, and so the dipole, are those of its partly filled plane, and may be far from a real surface's. So may the line-up, where the crystals hardly bond.", "The Fermi level has reached r²SCAN's own conduction band, whose carriers hold it back, so the barriers are less sure. The edges are read just behind the relaxed atoms.", "A negative barrier's size isn't reliable, since the edges were corrected after the charge had settled, and the k-mesh misses the band's extremum. It means that there is little or no barrier, and that the other is about the gap."]}, "run_times": ["structure search with the learned potential PET-MAD and D3 (156 atoms): 583 s on 16 vCPUs (AMD EPYC).", "r²SCAN+rVV10 potentials and edges of a bulk crystal in our DFT code (8 atoms): 8 s on 16 vCPUs (Intel Xeon).", "HSE06 band edges of a bulk crystal in our DFT code (8 atoms): 5 s on 16 vCPUs (AMD EPYC).", "r²SCAN+rVV10 relaxation of a slab in our DFT code, 3 runs (60 to 156 atoms): 73 to 983 s each on 16 vCPUs (AMD EPYC).", "r²SCAN+rVV10 single point of a slab in our DFT code (156 atoms): 175 s on 60 vCPUs (Intel Xeon).", "r²SCAN+rVV10 single point of a slab in our DFT code, 2 runs (60 to 96 atoms): 51 to 146 s each on 16 vCPUs (AMD EPYC, Intel Xeon)."]}